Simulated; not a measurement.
{"material": "Amm2 BaTiO₃(010) on I-42d CuAlSe₂(110)", "family": "junctions of semiconductors and insulators", "design": {"substrate": "CuAlSe2", "film": "BaTiO3 Amm2", "fit": 1}, "method": "One abrupt interface between two stoichiometric slabs in vacuum, at 0 K, with the film strained to the substrate. Indices are on the axes of each space group's standard setting. Each crystal was relaxed beforehand in r²SCAN+rVV10 in VASP. The learned potential PET-MAD ranked its faces and endings, and with D3 chose the arrangement, and but for magnetic metals and some other magnets set the film's thinning and inner displacements and each slab's far face, which DFT holds as they are. r²SCAN+rVV10 in our DFT code (PAW, 480 eV, dipole correction) relaxed up to 6 Å on each side of the interface, and the same atoms of each slab alone, for up to three pairs of endings. The values are those of the pair with the highest work of separation less the cost of its two cuts, which is the potential's less what the bare slabs gain in DFT. Band edges are those of the unstrained bulk crystals in HSE06, plus any spin–orbit shift from r²SCAN in VASP, lined up by the atoms' potentials in each slab's middle, and followed to the interface along any field there.", "check_against_measurements": {"summary": "The valence offsets were compared with published measurements on 103 pairs, whatever face was measured, and the conduction offsets on 40, many of them derived from measured gaps. They were 0.91 and 0.93 eV off (root mean square). Half of the valence offsets were within 0.38 eV, but 19 missed by over 1 eV, and the worst by 3.9 eV. Sorted afterwards, those with a face that is said to be made neutral by a partly filled plane, or with a warning of a field, did no better than predicting no change, and those with a gap of over 6 eV were about 1.2 eV off. The work and the dipole are unchecked. About a fifth of the library was added after this comparison: most of its magnets, ordered alloys and semimetals, every crystal of over 24 atoms, and those with Pr, Nd or a noble gas.", "properties": {"valence offset": {"bar": "missed, with a mean error in a change of 0.92 eV, against a bar of 0.35 and 1.76 for predicting no change", "least_change_taken_as_resolved": "0.95 eV"}, "conduction offset": {"bar": "missed, with a mean error in a change of 0.70 eV, against a bar of 0.35 and 1.42 for predicting no change", "least_change_taken_as_resolved": "0.95 eV"}}}, "known_limit": "Our DFT code often warns that a k-mesh, which is shifted off Γ, lacks the crystal's symmetry. For 107 bulk crystals with that warning, the HSE06 gaps were within 0.1 eV of VASP's. Its effect on the slabs is untested.", "warnings": ["Nothing tests how far the two crystals would react in time, or whether this interface could be grown. Other faces, endings or oxygen contents can give very different values."], "caution": "Some of these results are doubtful; see the notes after them.", "substrate": {"formula": "CuAlSe2", "space_group": "I-42d", "lattice_lengths_A": [5.575, 5.575, 11.013], "face": "(110)", "cells_in_the_ending": 1, "outer_planes_before_relaxing": "CuAlSe₂, CuAlSe₂ at 2.0 Å", "on_the_relaxed_bare_face": "each element's outermost atom lies at a depth of 0.0 Å for Se, 1.0 Å for Cu and 1.0 Å for Al", "hse06_gap_eV": 2.31, "r2scan_rvv10_gap_without_spin_orbit_coupling_eV": 1.52, "spin_orbit_coupling_included": true, "bare_ionisation_energy_eV": 5.98, "bare_electron_affinity_eV": 3.67}, "film": {"formula": "BaTiO3", "space_group": "Amm2", "lattice_lengths_A": [3.972, 5.668, 5.683], "face": "(010)", "cells_in_the_ending": 1, "outer_planes_before_relaxing": "O, BaTiO at 1.4 Å, O₂ at 2.8 Å (the cut goes through a plane of O₂, and leaves it partly filled, with O)", "on_the_relaxed_bare_face": "each element's outermost atom lies at a depth of 0.0 Å for O, 1.0 Å for Ba and 1.3 Å for Ti", "note": "The lattice lengths are the unstrained crystal's, and the bare levels the strained film's.", "hse06_gap_eV": 3.52, "r2scan_rvv10_gap_without_spin_orbit_coupling_eV": 2.44, "spin_orbit_coupling_included": true, "bare_ionisation_energy_eV": 7.08, "bare_electron_affinity_eV": 3.56}, "fit": "2 cells of BaTiO₃(010) on 1 of CuAlSe₂(110), with [101] along [1-11], in 43.4 Å² and 118 atoms; the film is strained by −0.7% and −3.1% in the plane and +1.0% along its normal", "values": {"valence_offset_eV": -2.75, "conduction_offset_eV": -1.54, "work_of_separation_J_per_m2": 1.33, "shortest_distance_across_A": 1.77, "interface_dipole_eV": -1.64, "alignment": "staggered (type II), with the lower conduction edge in BaTiO₃ and the higher valence edge in CuAlSe₂"}, "standard_errors": {"valence_offset_eV": 0.2, "conduction_offset_eV": 0.2, "interface_dipole_eV": 0.2}, "definitions": {"valence_offset_eV": "The film's valence edge less the substrate's.", "conduction_offset_eV": "The film's conduction edge less the substrate's.", "work_of_separation_J_per_m2": "The energy to part the interface into two relaxed slabs, with the film still strained.", "shortest_distance_across_A": "The shortest distance between an atom of the substrate and one of the film.", "interface_dipole_eV": "How far joining raises the film's levels against the substrate's, from where a common vacuum level puts them.", "standard_errors": "Rough allowances for tied endings, a field in a slab, charge in r²SCAN's bands or a semimetal's gap on the k-mesh. They aren't statistical, and leave out the method's own error."}, "search": ["the learned potential PET-MAD, with D3's dispersion, relaxed 32 placings, and has a work of separation of 1.39 J/m² for this one", "CuAlSe₂ ends, before relaxing and in one cell of its face, in CuAlSe₂, CuAlSe₂ at 2.0 Å", "BaTiO₃ ends, before relaxing and in one cell of its face, in O, BaTiO at 1.4 Å, O₂ at 2.8 Å (the cut goes through a plane of O₂, and leaves it partly filled, with O)"], "other_endings": [], "bonding": "shortest distance across 1.77 Å (O–Al, the film's atom first); contacts within 1.17 times their covalent radii and 0.7 Å of both atoms' shortest: O–Al 2.3 per nm² at 1.77 Å, O–Cu 2.3 per nm² at 2.00 Å, Ba–Se 4.6 per nm² at 3.19–3.27 Å", "structure": {"cell_A": [[6.772, 0.0, 0.0], [-2.182, 6.411, 0.0], [0.0, 0.0, 57.6]], "symbols": "Se Cu Al Se Se Cu Al Se Se Cu Al Se Se Cu Al Se Se Cu Al Se Se Cu Al Se Se Cu Al Se Se Cu Al Se Se Cu Al Se Se Cu Al Se Se Cu Al Se Se Cu Al Se O Ba Ti O O O Ba Ti O O O Ba Ti O O O Ba Ti O O O Ba Ti O O O Ba Ti O O O Ba Ti O O O Ba Ti O O O Ba Ti O O O Ba Ti O O O Ba Ti O O O Ba Ti O O O Ba Ti O O O Ba Ti O O", "substrate_atoms": 48, "positions_from_the_learned_potential_A": [[3.43, 2.43, 7.1], [5.29, 3.4, 8.11], [3.07, 0.43, 8.14], [-1.09, 5.7, 7.5], [2.34, 5.48, 9.43], [2.54, 2.91, 9.24], [4.54, 6.4, 9.45], [0.11, 2.39, 9.51], [-1.07, 5.61, 11.43], [1.21, 6.39, 11.36], [-1.06, 3.22, 11.42], [3.46, 2.4, 11.44], [0.03, 2.41, 13.39], [6.77, 0.0, 13.39], [2.3, 3.21, 13.39], [2.32, 5.6, 13.4], [3.41, 2.4, 15.36], [5.68, 3.21, 15.37], [3.39, 0.0, 15.37], [-1.06, 5.62, 15.37], [2.33, 5.62, 17.33], [2.3, 3.21, 17.34], [6.77, 0.0, 17.34], [0.02, 2.4, 17.34], [-1.07, 5.6, 19.3], [3.39, 0.0, 19.31], [5.68, 3.21, 19.31], [3.42, 2.41, 19.32], [0.03, 2.41, 21.27], [6.77, 0.0, 21.28], [2.3, 3.21, 21.28], [2.32, 5.6, 21.29], [3.41, 2.4, 23.24], [5.68, 3.21, 23.25], [3.39, 0.0, 23.25], [-1.06, 5.62, 23.26], [2.34, 5.59, 25.18], [2.31, 3.18, 25.27], [-2.18, 6.41, 25.24], [0.03, 2.39, 25.2], [-1.05, 5.61, 27.19], [1.24, 6.37, 27.17], [-1.08, 3.21, 27.18], [3.45, 2.38, 27.21], [0.07, 2.39, 29.08], [4.52, 6.36, 29.2], [2.33, 3.28, 29.16], [2.26, 5.63, 29.16], [3.17, 2.51, 50.5], [3.12, 0.12, 49.47], [2.2, 3.2, 49.22], [0.78, 1.81, 49.32], [3.12, 2.56, 47.81], [0.83, 4.2, 47.93], [0.9, 1.7, 46.42], [-0.14, 4.83, 46.47], [3.13, 0.15, 46.46], [0.89, 4.16, 45.03], [3.13, 2.56, 45.01], [3.14, 0.08, 43.59], [2.08, 3.22, 43.59], [0.89, 1.75, 43.59], [3.13, 2.56, 42.17], [0.89, 4.16, 42.15], [0.9, 1.68, 40.72], [-0.16, 4.82, 40.72], [3.13, 0.15, 40.72], [0.89, 4.16, 39.3], [3.13, 2.56, 39.28], [3.14, 0.08, 37.86], [2.08, 3.22, 37.86], [0.89, 1.75, 37.86], [3.14, 2.54, 36.44], [0.91, 4.14, 36.36], [0.89, 1.7, 35.04], [-0.19, 4.85, 35.01], [3.12, 0.15, 34.98], [0.82, 4.21, 33.46], [3.12, 2.54, 33.56], [3.09, 0.15, 31.92], [2.06, 3.26, 32.33], [0.81, 1.82, 32.22], [2.93, 2.72, 30.71], [-1.3, 5.72, 50.5], [5.42, 3.32, 49.47], [4.5, 6.41, 49.22], [3.08, 5.01, 49.32], [-1.35, 5.76, 47.81], [5.31, 0.99, 47.93], [3.19, 4.9, 46.42], [4.33, 1.63, 46.47], [5.42, 3.36, 46.46], [5.37, 0.96, 45.03], [-1.35, 5.76, 45.01], [5.44, 3.28, 43.59], [6.55, 0.01, 43.59], [3.19, 4.96, 43.59], [-1.34, 5.76, 42.17], [5.37, 0.96, 42.15], [3.2, 4.89, 40.72], [4.31, 1.61, 40.72], [5.43, 3.35, 40.72], [5.37, 0.96, 39.3], [-1.35, 5.76, 39.28], [5.44, 3.28, 37.86], [6.55, 0.01, 37.86], [3.19, 4.96, 37.86], [-1.33, 5.74, 36.44], [5.39, 0.93, 36.37], [3.18, 4.9, 35.04], [4.32, 1.62, 34.99], [5.42, 3.36, 34.98], [5.3, 1.02, 33.5], [-1.36, 5.77, 33.63], [5.37, 3.33, 31.89], [4.42, 6.41, 32.27], [3.11, 5.0, 32.26], [-1.38, 5.78, 30.9]], "relaxed_positions_A": [[3.43, 2.43, 7.1], [5.29, 3.4, 8.11], [3.07, 0.43, 8.14], [-1.09, 5.7, 7.5], [2.34, 5.48, 9.43], [2.54, 2.91, 9.24], [4.54, 6.4, 9.45], [0.11, 2.39, 9.51], [-1.07, 5.61, 11.43], [1.21, 6.39, 11.36], [-1.06, 3.22, 11.42], [3.46, 2.4, 11.44], [0.03, 2.41, 13.39], [6.77, 0.0, 13.39], [2.3, 3.21, 13.39], [2.32, 5.6, 13.4], [3.41, 2.4, 15.36], [5.68, 3.21, 15.37], [3.39, 0.0, 15.37], [-1.06, 5.62, 15.37], [2.33, 5.62, 17.33], [2.3, 3.21, 17.34], [6.77, 0.0, 17.34], [0.02, 2.4, 17.34], [-1.07, 5.6, 19.3], [3.39, 0.0, 19.31], [5.68, 3.21, 19.31], [3.42, 2.41, 19.32], [0.03, 2.41, 21.27], [6.77, 0.0, 21.28], [2.3, 3.21, 21.28], [2.32, 5.6, 21.29], [3.41, 2.4, 23.24], [5.68, 3.21, 23.25], [3.39, 0.0, 23.25], [-1.06, 5.62, 23.26], [2.33, 5.6, 25.2], [2.32, 3.19, 25.25], [-2.18, 6.4, 25.24], [0.04, 2.4, 25.21], [-1.1, 5.6, 27.22], [1.19, 6.35, 27.18], [-1.08, 3.2, 27.17], [3.45, 2.36, 27.21], [0.07, 2.4, 29.1], [4.48, 6.37, 29.25], [2.35, 3.26, 29.14], [2.23, 5.6, 29.16], [3.17, 2.53, 50.48], [3.13, 0.13, 49.45], [2.2, 3.21, 49.19], [0.78, 1.82, 49.29], [3.12, 2.57, 47.79], [0.83, 4.21, 47.9], [0.9, 1.71, 46.39], [-0.14, 4.84, 46.44], [3.13, 0.16, 46.44], [0.89, 4.17, 45.01], [3.13, 2.57, 44.99], [3.14, 0.09, 43.56], [2.08, 3.23, 43.57], [0.89, 1.76, 43.56], [3.13, 2.57, 42.14], [0.89, 4.17, 42.12], [0.9, 1.69, 40.7], [-0.16, 4.83, 40.7], [3.13, 0.16, 40.7], [0.89, 4.17, 39.28], [3.13, 2.57, 39.26], [3.14, 0.09, 37.84], [2.08, 3.23, 37.84], [0.89, 1.76, 37.84], [3.14, 2.55, 36.43], [0.91, 4.15, 36.35], [0.88, 1.71, 35.01], [-0.19, 4.86, 34.98], [3.13, 0.16, 34.98], [0.82, 4.22, 33.44], [3.12, 2.55, 33.55], [3.1, 0.17, 31.9], [2.07, 3.27, 32.31], [0.82, 1.81, 32.23], [2.95, 2.71, 30.71], [-1.3, 5.73, 50.48], [5.42, 3.34, 49.45], [4.5, 6.42, 49.19], [3.08, 5.03, 49.29], [-1.35, 5.78, 47.79], [5.31, 1.01, 47.9], [3.19, 4.92, 46.39], [4.33, 1.64, 46.44], [5.42, 3.37, 46.44], [5.37, 0.97, 45.01], [-1.35, 5.78, 44.99], [5.44, 3.3, 43.56], [6.55, 0.02, 43.57], [3.19, 4.97, 43.56], [-1.34, 5.78, 42.14], [5.37, 0.97, 42.12], [3.2, 4.9, 40.7], [4.31, 1.63, 40.7], [5.43, 3.37, 40.7], [5.37, 0.97, 39.28], [-1.35, 5.78, 39.26], [5.44, 3.3, 37.84], [6.55, 0.02, 37.84], [3.19, 4.97, 37.84], [-1.33, 5.75, 36.43], [5.39, 0.94, 36.36], [3.18, 4.91, 35.01], [4.32, 1.63, 34.97], [5.42, 3.37, 34.97], [5.3, 1.02, 33.49], [-1.35, 5.78, 33.63], [5.37, 3.32, 31.88], [4.43, 6.42, 32.25], [3.13, 4.99, 32.27], [-1.35, 5.77, 30.91]], "largest_force_eV_per_A": 0.046}, "notes_on_the_results": {"warnings": ["The slab of BaTiO₃ carries a field, by which its levels are put 0.13 eV lower at the interface than in its middle. The values are less sure for that.", "BaTiO₃'s bare levels, and so the dipole, are those of its partly filled plane, and may be far from a real surface's. So may the line-up, where the crystals hardly bond.", "In r²SCAN's narrower gaps the two crystals' bands overlap, so charge that passes between them may make the offsets too small."]}, "run_times": ["structure search with the learned potential PET-MAD and D3 (118 atoms): 278 s on 16 vCPUs (AMD EPYC).", "r²SCAN+rVV10 potentials and edges of a bulk crystal in our DFT code, 2 runs (5 to 8 atoms): 7 to 17 s each on 16 vCPUs (AMD EPYC, Intel Xeon).", "HSE06 band edges of a bulk crystal in our DFT code, 2 runs (5 to 8 atoms): 10 to 19 s each on 16 vCPUs (AMD EPYC, Intel Xeon).", "r²SCAN+rVV10 relaxation of a slab in our DFT code, 3 runs (48 to 118 atoms): 93 to 489 s each on 16 vCPUs (AMD EPYC, Intel Xeon).", "r²SCAN+rVV10 single point of a slab in our DFT code, 3 runs (48 to 118 atoms): 36 to 182 s each on 16 vCPUs (AMD EPYC)."]}